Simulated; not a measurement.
{"property": "nucleation of a metal on a surface: a small cluster, flat against heaped", "metal": "Au", "atoms": 2, "substrate": "W(110), with half a layer of O in threefold hollows (2×1)", "series": ["Au clusters on W(110), with half a layer of O in threefold hollows (2×1), by the number of atoms", "Clusters of 2 atoms on W(110), with half a layer of O in threefold hollows (2×1), by the metal", "Clusters of 2 Au atoms, by the substrate"], "slab": "The slab was cut from the bulk crystal, with 4 atomic layers. The lowest 2 are held at the bulk's places. Its cell has 72 atoms.", "method": "Plane-wave PAW DFT, with a dipole correction, a 3×3 k-mesh and 0.15 eV of Gaussian smearing, from which the energies are extrapolated to none. r²SCAN+rVV10 (cutoff 570 eV) chose the structures. RPBE (510 eV) and PBEsol (510 eV) relaxed those again wherever they give a value, with no wider search. All are on r²SCAN+rVV10's lattice. In the DFT code each final energy had a search for lower electronic states with collinear spins, which doesn't try every magnetic order. There is no spin–orbit, zero-point or thermal term, and no vibrations were calculated. The free atom is in each method's lowest state, which needn't be the real atom's.", "search": "The learned potentials PET-MAD-S v1.6.0 and PET-OMat-S v1.0.0 (with D3) and a third one relaxed 350 random, grown and altered starts, and any that split or came within 4.3 Å of its periodic image was dropped. r²SCAN+rVV10 at 450 eV on a 2×2 k-mesh shifted off Γ began to relax 10 of their low structures, and went on with 7, of which 4 had the full settings. A potential also chose some of the relaxations' steps, but every structure here ends on DFT's own forces (at most 0.06 eV/Å, or 0.08 in the other relaxed methods).", "definitions": "A cluster is heaped if an atom sits on top of others, or stands over 1.2 Å above one and clearly further from the slab, so an upright one counts. Any other is called flat, and can be tilted, puckered or even three-dimensional. Either may be a saddle. One under which a bond of the slab has parted counts apart, as reacted. Reactions, alloying and defects weren't searched for. But for their difference, the energies are of the lower of flat and heaped, and a positive binding is a gain.", "known_errors": "This method missed our own marks against measurements. In r²SCAN+rVV10, dimers' binding on metals had a median error of 47% (0.09 eV; always guessing the measured median gives 34%), too strong in 6 of 14, with the right sign in 10 of 11 changes over 0.1 eV. Lone atoms' binding, nearly all on metals, had a median error of 26% (0.53 eV; always guessing the measured median gives 15%), too strong in 21 of 26, with the right sign in 48 of 62 changes over 0.1 eV. Whether the flat cluster of six is the lower gave the observed wetting in 50 of 59 pairs, and wrongly said 'wets' in 9 and 'does not wet' in 0, while guessing that metals alone are wetted gets 50. No nitride, silica or passivated face was among these. A search of twice the effort from another seed, on 25 random pairs of this sort, ended over 0.1 eV lower for 8 of 129 structures and as much higher for 1 (by at most 1.2 eV, or 11% of that one's binding against free atoms). It found 6 forms that the first hadn't, and missed 3. With a denser mesh (and a metal one layer thicker) or a wider sheet, the binding per atom of 12 clusters of four against free atoms moved by at most 0.09 eV (2%). Heaped less flat moved by at most 0.11 eV (10% of its mean size), but for one case whose new search missed the lowest heap, by 2.0 eV.", "energies_eV": {"heaped less flat, for the whole cluster (positive if flat is lower)": {"r²SCAN+rVV10": 1.51, "RPBE": 0.82, "PBEsol": 1.43}, "binding per atom, against lone adatoms": {"r²SCAN+rVV10": 0.08, "RPBE": 0.03, "PBEsol": 0.1}, "binding of the last atom, against a lone adatom": {"r²SCAN+rVV10": 0.16, "RPBE": 0.05, "PBEsol": 0.19}, "energy per atom over the bulk metal": {"r²SCAN+rVV10": 0.25, "RPBE": 0.06, "PBEsol": 0.24}, "binding per atom, against free atoms": {"r²SCAN+rVV10": 3.57, "RPBE": 2.4, "PBEsol": 3.49}}, "agreement_on_the_sign": {"heaped less flat, for the whole cluster (positive if flat is lower)": "all 3 methods agree", "binding per atom, against lone adatoms": "too close to tell, as a value is within 0.04 eV of zero"}, "reacted_over_the_lowest_intact_in_r²SCAN+rVV10_eV": 0.13, "structures_in_r²SCAN+rVV10": {"surface_cell_ang": [[10.95, 0.0], [-3.65, 10.32]], "flat": {"shape": "a line", "raised_atoms": 0, "distances_between_neighbours_ang": [2.83], "each_atom's_nearest_in_the_slab_ang": ["W 2.73, W 2.76, W 2.78, O 2.98, O 3.07", "W 2.72, W 2.76, W 2.78, O 2.97, O 3.03"], "heights_over_the_clean_slab's_highest_atom_but_H_ang": [1.04, 1.06], "largest_move_of_a_slab_atom_but_H_ang": 0.13, "bader_charge_e": -0.65, "atoms'_Hirshfeld_moments_muB": [0.0, 0.0], "moment_of_the_cell_muB": 0.0, "work_function_eV": 4.75, "binding_within_the_cluster_lifted_off_and_frozen_eV": 1.99, "binding_of_that_frozen_cluster_to_the_slab_eV": 5.15, "distance_to_its_periodic_image_ang": 8.1, "atoms_from_its_middle_ang": ["Au -0.49 1.32 -0.01", "Au 0.49 -1.32 0.01"], "nearest_slab_atoms_ang": ["W 1.78 -2.29 -2.19", "W 0.85 0.33 -2.17", "W -0.06 2.92 -2.22", "W -0.89 -2.37 -2.17", "W -1.83 0.21 -2.19", "O 3.27 -1.43 -1.04", "O -3.28 1.14 -1.06", "O -2.35 -1.47 -1.05", "O 2.40 1.18 -1.03", "O 1.42 3.76 -1.04"]}, "heaped": {"shape": "a line", "raised_atoms": 1, "distances_between_neighbours_ang": [2.5], "each_atom's_nearest_in_the_slab_ang": ["W 2.70, W 2.73, W 2.74, O 2.97, O 3.00", "O 4.43"], "heights_over_the_clean_slab's_highest_atom_but_H_ang": [0.99, 3.45], "largest_move_of_a_slab_atom_but_H_ang": 0.08, "bader_charge_e": -0.53, "atoms'_Hirshfeld_moments_muB": [0.0, 0.0], "moment_of_the_cell_muB": 0.0, "work_function_eV": 5.43, "binding_within_the_cluster_lifted_off_and_frozen_eV": 2.46, "binding_of_that_frozen_cluster_to_the_slab_eV": 3.16, "distance_to_its_periodic_image_ang": 10.8, "atoms_from_its_middle_ang": ["Au 0.05 -0.21 -1.23", "Au -0.05 0.21 1.23"], "nearest_slab_atoms_ang": ["W 0.46 1.37 -3.38", "W 1.39 -1.26 -3.37", "W -1.27 -1.36 -3.34", "O -2.74 -0.42 -2.23", "O 2.87 -0.40 -2.22", "O 1.95 2.20 -2.21", "W -2.17 1.24 -3.35"]}, "reacted": {"shape": "a line", "distances_between_neighbours_ang": [2.83], "each_atom's_nearest_in_the_slab_ang": ["W 2.70, W 2.75, W 2.83, O 2.99, O 3.00", "W 2.67, W 2.75, W 2.83, O 2.91, O 3.06"], "heights_over_the_clean_slab's_highest_atom_but_H_ang": [1.01, 0.97], "slab_bonds_parted": {"O–W": 2}, "largest_move_of_a_slab_atom_but_H_ang": 2.86, "bader_charge_e": -0.71, "atoms'_Hirshfeld_moments_muB": [0.0, 0.0], "moment_of_the_cell_muB": 0.0, "work_function_eV": 4.79, "distance_to_its_periodic_image_ang": 9.5, "atoms_from_its_middle_ang": ["Au -0.79 -1.18 0.02", "Au 0.79 1.18 -0.02"], "nearest_slab_atoms_ang": ["W -0.47 0.30 -2.22", "W 2.39 0.26 -2.06", "W 0.50 -2.30 -2.13", "W -2.17 -2.43 -2.11", "W 1.45 2.87 -2.19", "O 0.07 3.82 -1.00", "O 2.02 -1.46 -0.96", "O -3.60 -1.50 -0.98", "O 3.86 1.18 -0.92"]}}, "lone_adatom": {"binding_against_the_free_atom_eV": {"r²SCAN+rVV10": 3.49, "RPBE": 2.38, "PBEsol": 3.39}, "in_r²SCAN+rVV10": {"each_atom's_nearest_in_the_slab_ang": ["W 2.70, W 2.75, W 2.76, O 2.98, O 3.00"], "heights_over_the_clean_slab's_highest_atom_but_H_ang": [1.01], "largest_move_of_a_slab_atom_but_H_ang": 0.09, "bader_charge_e": -0.34, "atoms'_Hirshfeld_moments_muB": [0.0], "moment_of_the_cell_muB": 0.0, "work_function_eV": 4.85}}, "free_atom's_unpaired_electrons": {"r²SCAN+rVV10": 1.0, "RPBE": 1.0, "PBEsol": 1.0}, "bulk_metal_cohesive_energy_eV": {"r²SCAN+rVV10": 3.82, "RPBE": 2.46, "PBEsol": 3.73}, "clean_slab_in_r²SCAN+rVV10": {"work_function_eV": 5.13}, "run_times": ["relaxations with a learned potential, and not DFT, 4 runs (73 to 74 atoms): 1 to 11 s each on one shared H100.", "search for a cluster's structures on the learned potential PET-MAD-S v1.6.0, 2 runs (73 to 74 atoms): 102 to 343 s each on 8 vCPUs (AMD EPYC, Intel Xeon).", "search for a cluster's structures on the learned potential PET-OMat-S v1.0.0, 2 runs (73 to 74 atoms): 140 to 248 s each on 8 vCPUs (AMD EPYC).", "r²SCAN+rVV10 points of a first look at a cluster, in the DFT code, 4 runs (73 to 74 atoms): 11 to 13 s each on one H100.", "r²SCAN+rVV10 points of a first look at a cluster (first steps chosen on PET-MAD-S v1.6.0, corrected to them), in the DFT code, 4 runs (73 to 74 atoms): 18 to 21 s each on one H100.", "r²SCAN+rVV10 points of a first look at a cluster (first steps chosen on PET-OMat-S v1.0.0, corrected to them), in the DFT code, 5 runs (73 to 74 atoms): 15 to 17 s each on one H100.", "r²SCAN+rVV10 points that relax a cluster (first steps chosen on PET-OMat-S v1.0.0, corrected to them), in the DFT code, 3 runs (73 to 74 atoms): 17 to 20 s each on one H100.", "r²SCAN+rVV10 points that relax a cluster (first steps chosen on PET-MAD-S v1.6.0, corrected to them), in the DFT code, 2 runs (74 atoms): 16 to 24 s each on one H100.", "r²SCAN+rVV10 points that relax a cluster, with the search for lower states (first steps chosen on PET-MAD-S v1.6.0, corrected to them), in the DFT code, 4 runs (73 to 74 atoms): 51 to 57 s each on one H100.", "r²SCAN+rVV10 points that relax a cluster, with the search for lower states, in the DFT code (74 atoms): 45 s on one H100.", "RPBE points that relax a cluster, with the search for lower states (first steps chosen on PET-MAD-S v1.6.0, corrected to them), in the DFT code, 3 runs (73 to 74 atoms): 35 to 38 s each on one H100.", "PBEsol points that relax a cluster, with the search for lower states (first steps chosen on PET-MAD-S v1.6.0, corrected to them), in the DFT code, 3 runs (73 to 74 atoms): 31 to 32 s each on one H100.", "r²SCAN+rVV10 single points of a cluster lifted off its slab, with the search for lower states, in the DFT code, 2 runs (2 atoms): 10 to 13 s each on one H100.", "r²SCAN+rVV10 relaxation of a clean slab (72 atoms): 1,632 s on 16 vCPUs (Intel Xeon).", "test of whether clusters break a slab's bonds, on the learned potential PET-MAD-S v1.6.0 (76 atoms): 142 s on 4 vCPUs (Intel Xeon).", "test of whether clusters break a slab's bonds, on the learned potential PET-OMat-S v1.0.0 (76 atoms): 103 s on 4 vCPUs (AMD EPYC).", "drawing of a cluster's random starts, 14 runs (73 to 78 atoms): 2 to 4 s each on 4 vCPUs (AMD EPYC, Intel Xeon).", "RPBE relaxation of a clean slab, 2 runs (72 atoms): 111 to 597 s each on 16 vCPUs (Intel Xeon).", "PBEsol relaxation of a clean slab, 2 runs (72 atoms): 80 to 734 s each on 16 vCPUs (AMD EPYC, Intel Xeon).", "r²SCAN+rVV10 single point of a clean slab, with the search for lower states, in the DFT code (72 atoms): 975 s on 16 vCPUs (AMD EPYC).", "r²SCAN+rVV10 states of a free atom in the DFT code (1 atoms): 41 s on 8 vCPUs (AMD EPYC).", "r²SCAN+rVV10 relaxation of a bulk metal in the DFT code (1 atoms): 11 s on 8 vCPUs (AMD EPYC).", "RPBE single point of a clean slab, with the search for lower states, in the DFT code (72 atoms): 310 s on 16 vCPUs (AMD EPYC).", "RPBE states of a free atom in the DFT code (1 atoms): 12 s on 8 vCPUs (AMD EPYC).", "RPBE relaxation of a bulk metal in the DFT code (1 atoms): 10 s on 8 vCPUs (AMD EPYC).", "PBEsol single point of a clean slab, with the search for lower states, in the DFT code (72 atoms): 642 s on 16 vCPUs (AMD EPYC).", "PBEsol states of a free atom in the DFT code (1 atoms): 11 s on 8 vCPUs (AMD EPYC).", "PBEsol relaxation of a bulk metal in the DFT code (1 atoms): 8 s on 8 vCPUs (AMD EPYC)."]}